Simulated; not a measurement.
{"formula": "Eu3GdAl8", "space_group": "R3m", "property": "Bader charges", "method": {"name": "r²SCAN, with Bader's analysis of the density", "program": "our DFT code", "known_error": "In our tests on over 100 crystals, our DFT code's and VASP's mean charges of an element differed by 0.01 e in the median, and by about 0.3 e at most, in perchlorates, where our DFT code's match a calculation with all the electrons."}, "notes": ["A Bader charge is not an oxidation state: in a salt it's usually smaller, and in an alloy it also counts how the atoms share the space.", "Our own script averages the atoms' charges, and gives any maximum of the density on a bond between two like atoms of a non-metal or metalloid to those atoms.", "Electrons between the atoms, as in an electride, count as an atom's unless the density has a maximum there.", "The remaining notes are on the crystal's structure and ground state.", "r²SCAN puts Eu's filled 4f levels too high, which narrows the gap of a compound of divalent Eu or closes it, and its volume can be 5% too small.", "r²SCAN can choose the wrong magnetic order in a metal."], "values": {"mean_charges_e": {"Eu": 1.05, "Gd": 1.21, "Al": -0.54}, "mean_basin_volumes_Å3": {"Eu": 20.4, "Gd": 20.0, "Al": 21.8}}, "structure": {"cell": {"a": 5.662, "c": 27.63}, "sites": [["Eu", "3a", 0, 0, 0], ["Eu", "3a", 0, 0, 0.124], ["Eu", "3a", 0, 0, 0.4982], ["Gd", "3a", 0, 0, 0.6237], ["Al", "3a", 0, 0, 0.3116], ["Al", "3a", 0, 0, 0.8112], ["Al", "9b", 0.1661, 0.8339, 0.896], ["Al", "9b", 0.1674, 0.8326, 0.3936]], "relaxed_in": "r²SCAN", "starting_structure": "a guess, made by putting other elements into another crystal's structure, and relaxing or resizing it with learned potentials"}, "ground_state": {"method": "r²SCAN", "program": "our DFT code", "energy_above_hull_meV_per_atom": 6, "magnetic_order": "antiferromagnetic"}, "run_times": {"this_property": ["Our DFT code, r²SCAN single point with Bader charges (24 atoms, 196 k-points, spin-polarised): 2.4 min on 16 vCPUs (Intel Xeon)."]}}